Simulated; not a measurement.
{"formula": "Fr6Zn2O5", "space_group": "Cm", "property": "Bader charges", "method": {"name": "r²SCAN+rVV10, with Bader's analysis of the density", "program": "our DFT code", "known_error": "In our tests on over 100 crystals, our DFT code's and VASP's mean charges of an element differed by 0.01 e in the median, and by about 0.3 e at most, in perchlorates, where our DFT code's match a calculation with all the electrons."}, "notes": ["A Bader charge is not an oxidation state: in a salt it's usually smaller, and in an alloy it also counts how the atoms share the space.", "Our own script averages the atoms' charges, and gives any maximum of the density on a bond between two like atoms of a non-metal or metalloid to those atoms.", "The values leave out spin–orbit coupling.", "The remaining notes are on the crystal's structure and ground state.", "Nearly all the compounds of Fr from which the hull is built are copies of like elements' compounds, so a missing competing phase is likelier than usual.", "The gap of an oxide of Zn, Cd, In or tetravalent Sn in r²SCAN+rVV10 is often half the real one."], "values": {"mean_charges_e": {"Fr": 0.79, "Zn": 1.07, "O": -1.37}, "mean_basin_volumes_Å3": {"Fr": 37.8, "Zn": 15.4, "O": 18.0}}, "structure": {"cell": {"a": 7.574, "b": 12.47, "c": 7.423, "beta": 97.28}, "sites": [["Fr", "2a", 0, 0, 0], ["Fr", "2a", 0.2775, 0, 0.6159], ["Fr", "4b", 0.1285, 0.263, 0.3161], ["Fr", "4b", 0.1331, 0.2879, 0.8141], ["Zn", "2a", 0.4337, 0, 0.1384], ["Zn", "2a", 0.8229, 0, 0.5084], ["O", "2a", 0.5962, 0, 0.359], ["O", "4b", 0.3376, 0.1294, 0.0383], ["O", "4b", 0.4311, 0.3695, 0.5876]], "relaxed_in": "r²SCAN+rVV10", "starting_structure": "a guess, made by putting other elements into another crystal's structure, with its cell estimated from like compounds, by learned potentials and a fit to DFT's volumes"}, "ground_state": {"method": "r²SCAN+rVV10", "program": "our DFT code", "energy_above_hull_meV_per_atom": 17, "magnetic_order": "none"}, "run_times": {"this_property": ["Our DFT code, r²SCAN+rVV10 single point with Bader charges (13 atoms, 5×5×5 k-mesh): 58 s on 16 vCPUs (Intel Xeon)."]}}